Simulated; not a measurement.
{"material": "amorphous Ge₁₃Si₁₀Se₇₇", "family": "chalcogenide glasses", "design": {"Ge": 13, "As": 0, "Sb": 0, "Si": 10, "Ga": 0, "chalcogens": {"Se": 100}}, "nominal_atomic_percent": {"Ge": 13, "Si": 10, "Se": 77.0}, "method": "One small cell of this glass, which a learned potential quenched from the melt. r²SCAN-D3 in the DFT code relaxed the atoms without spin, in a cell whose volume the potential had set, and HSE06 was run on the result. A gap lies between a cell's highest filled and lowest empty levels at Γ. The gap without tail states leaves about four orbitals per hundred atoms out of each band. The formation energy is from the elements' crystals, with no correction. The quench is many orders of magnitude faster than any real melt's, and the glass has no hydrogen or pores, so a deposited film may be denser or lighter. This composition may crystallise or unmix when it is really melted. In tests r²SCAN-D3 lowered the potential's resting cells by 20 to 75 meV/atom, so the potential's structures are approximate.", "check_against_measurements": "None of these values has been checked against measurements.", "atoms_in_the_cell": {"Ge": 10, "Se": 61, "Si": 8}, "shows_crystalline_order": false, "formation_energy_ev_per_atom": -0.17, "r2scan_gap_ev": 1.306, "r2scan_gap_without_tail_states_ev": 1.855, "hse06_gap_ev": 1.919, "hse06_gap_without_tail_states_ev": 2.495, "relaxation": {"converged": true, "steps": 22, "energy_change_ev": -2.356, "largest_force_left_ev_per_angstrom": 0.051}, "structure_from_the_learned_potential": {"cubic_cell_side_angstrom": 13.741, "positions_angstrom": {"Ge": [[5.242, 8.52, 8.47], [5.652, 4.641, 8.104], [7.819, 10.296, 6.248], [9.218, 4.961, 7.133], [3.201, 5.652, 2.252], [9.648, 0.091, 1.435], [7.328, 11.476, 9.807], [7.125, 12.77, 3.871], [12.735, 0.786, 6.648], [6.397, 5.1, 0.982]], "Se": [[8.777, 4.041, 12.382], [3.675, 3.403, 7.62], [7.874, 3.846, 2.354], [3.37, 1.144, 10.529], [3.539, 3.334, 1.863], [2.66, 13.735, 0.178], [8.455, 11.196, 11.886], [5.188, 6.679, 6.963], [12.879, 12.457, 1.509], [10.986, 3.738, 6.079], [11.054, 9.337, 9.462], [10.142, 10.187, 5.768], [12.696, 12.483, 3.85], [10.724, 11.863, 0.677], [7.598, 9.3, 8.561], [13.272, 1.582, 10.034], [1.053, 9.975, 9.214], [10.906, 2.07, 1.056], [7.012, 10.678, 2.735], [4.025, 10.234, 7.342], [13.247, 1.009, 4.329], [6.583, 9.195, 4.532], [12.837, 12.194, 7.122], [7.125, 9.378, 12.615], [0.529, 2.062, 7.939], [5.307, 6.753, 2.274], [0.875, 1.459, 13.402], [0.104, 12.12, 9.265], [8.229, 13.243, 8.68], [7.486, 3.352, 7.301], [4.338, 8.053, 10.626], [5.527, 4.415, 10.474], [1.496, 10.288, 4.707], [2.222, 5.948, 4.4], [5.43, 0.46, 2.963], [13.412, 9.53, 12.543], [9.774, 5.784, 9.295], [13.271, 4.182, 2.347], [7.739, 0.745, 0.204], [4.536, 1.28, 4.961], [1.818, 4.277, 10.93], [7.765, 6.085, 13.064], [5.034, 11.766, 10.416], [13.09, 7.933, 3.116], [2.988, 11.894, 3.865], [13.284, 6.69, 9.993], [11.974, 6.239, 13.627], [3.69, 10.255, 13.57], [2.138, 11.807, 12.685], [8.442, 6.733, 5.754], [4.814, 3.663, 13.644], [10.734, 7.583, 3.169], [2.966, 8.793, 5.793], [1.836, 6.662, 0.574], [3.074, 13.337, 5.721], [9.281, 0.008, 3.775], [6.95, 12.518, 6.28], [0.86, 4.015, 4.32], [11.433, 8.499, 13.35], [12.166, 7.119, 6.538], [10.525, 1.618, 7.019]], "Si": [[11.456, 7.216, 8.722], [13.549, 6.32, 1.559], [8.782, 2.758, 0.555], [10.346, 7.932, 5.405], [5.053, 9.919, 11.747], [3.605, 3.322, 9.889], [13.107, 8.925, 10.35], [1.417, 2.061, 11.258]]}}, "structure_relaxed_by_dft": {"cubic_cell_side_angstrom": 13.741, "positions_angstrom": {"Ge": [[5.186, 8.708, 8.615], [5.371, 4.744, 7.94], [7.641, 10.42, 6.251], [8.948, 4.948, 6.584], [3.579, 5.71, 2.13], [10.012, 0.171, 1.403], [7.373, 11.973, 10.174], [7.539, 12.854, 3.796], [12.177, 0.931, 7.318], [6.774, 5.083, 0.634]], "Se": [[8.837, 3.748, 12.049], [3.252, 3.722, 7.613], [8.269, 3.934, 2.068], [3.18, 1.161, 10.358], [3.874, 3.393, 1.662], [3.01, 13.71, 0.263], [8.514, 11.109, 12.071], [5.343, 6.948, 7.055], [12.987, 12.267, 2.439], [10.488, 3.451, 5.575], [10.829, 9.088, 9.387], [9.99, 10.059, 5.908], [12.43, 12.353, 4.723], [11.051, 11.817, 1.132], [7.458, 9.658, 8.615], [13.019, 1.591, 10.671], [0.741, 10.012, 9.029], [11.278, 2.121, 0.904], [7.836, 10.614, 2.908], [4.133, 10.321, 7.251], [13.343, 0.762, 5.247], [6.32, 9.653, 4.389], [11.776, 12.58, 8.39], [7.247, 9.134, 12.151], [13.37, 2.587, 8.55], [5.631, 6.856, 1.736], [1.045, 1.132, 13.592], [13.701, 12.14, 9.701], [8.087, 0.123, 9.33], [6.967, 3.607, 6.613], [4.252, 8.125, 10.724], [5.467, 4.397, 10.272], [1.146, 10.471, 5.331], [2.887, 5.73, 4.424], [5.719, 0.091, 2.58], [13.154, 9.086, 12.381], [9.491, 5.69, 8.78], [13.301, 4.451, 2.977], [8.194, 0.662, 13.689], [4.353, 1.021, 4.247], [1.845, 4.239, 11.264], [8.187, 5.938, 12.654], [5.042, 11.856, 10.669], [13.034, 8.284, 2.634], [2.216, 11.769, 3.706], [13.189, 6.516, 9.543], [12.292, 5.683, 13.676], [4.011, 10.163, 0.116], [2.239, 11.545, 13.211], [8.341, 6.719, 5.123], [5.159, 3.611, 13.446], [10.735, 7.737, 2.882], [2.797, 8.886, 5.887], [1.962, 6.858, 0.819], [3.449, 12.981, 5.38], [9.471, 0.461, 3.671], [7.303, 12.768, 6.169], [1.619, 3.814, 4.036], [11.344, 7.738, 13.045], [12.032, 7.045, 6.245], [9.921, 1.642, 7.007]], "Si": [[11.279, 7.075, 8.405], [13.655, 6.301, 1.691], [9.132, 2.725, 0.338], [10.271, 7.927, 5.112], [5.11, 9.934, 11.852], [3.443, 3.388, 9.873], [12.947, 8.712, 10.139], [1.386, 2.004, 11.462]]}}, "run_times": ["a learned potential's quench at 0.5 K/ps in LAMMPS, 4 melts to a run, 4 runs (400 atoms): 5,566 to 5,975 s each on 4 vCPUs (AMD EPYC).", "a learned potential's quench of 6 small cells in LAMMPS (79 atoms): 259 s on 4 vCPUs (AMD EPYC).", "r²SCAN-D3 relaxation, 6 runs (79 to 81 atoms): 252 to 713 s each on 16 vCPUs (AMD EPYC, Intel Xeon).", "r²SCAN-D3 single point, 6 runs (79 to 81 atoms): 9 to 46 s each on 16 vCPUs (AMD EPYC, Intel Xeon).", "HSE06 single point, 6 runs (79 to 81 atoms): 40 to 54 s each on 16 vCPUs (AMD EPYC, Intel Xeon)."]}